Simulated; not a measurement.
{"material": "P-3m1 SrMg₂N₂(10-11) on P4₂/mnm GeO₂(100)", "family": "junctions of semiconductors and insulators", "design": {"substrate": "GeO2", "film": "SrMg2N2", "fit": 1}, "method": "One abrupt interface between two stoichiometric slabs in vacuum, at 0 K, with the film strained to the substrate. Indices are on the axes of each space group's standard setting. Each crystal was relaxed beforehand in r²SCAN+rVV10 in VASP. The learned potential PET-MAD ranked its faces and endings, and with D3 chose the arrangement, and but for magnetic metals and some other magnets set the film's thinning and inner displacements and each slab's far face, which DFT holds as they are. r²SCAN+rVV10 in our DFT code (PAW, 480 eV, dipole correction) relaxed up to 6 Å on each side of the interface, and the same atoms of each slab alone, for up to three pairs of endings. The values are those of the pair with the highest work of separation less the cost of its two cuts, which is the potential's less what the bare slabs gain in DFT. Band edges are those of the unstrained bulk crystals in HSE06, plus any spin–orbit shift from r²SCAN in VASP, lined up by the atoms' potentials in each slab's middle, and followed to the interface along any field there.", "check_against_measurements": {"summary": "The valence offsets were compared with published measurements on 103 pairs, whatever face was measured, and the conduction offsets on 40, many of them derived from measured gaps. They were 0.91 and 0.93 eV off (root mean square). Half of the valence offsets were within 0.38 eV, but 19 missed by over 1 eV, and the worst by 3.9 eV. Sorted afterwards, those with a face that is said to be made neutral by a partly filled plane, or with a warning of a field, did no better than predicting no change, and those with a gap of over 6 eV were about 1.2 eV off. The work and the dipole are unchecked. About a fifth of the library was added after this comparison: most of its magnets, ordered alloys and semimetals, every crystal of over 24 atoms, and those with Pr, Nd or a noble gas.", "properties": {"valence offset": {"bar": "missed, with a mean error in a change of 0.92 eV, against a bar of 0.35 and 1.76 for predicting no change", "least_change_taken_as_resolved": "0.95 eV"}, "conduction offset": {"bar": "missed, with a mean error in a change of 0.70 eV, against a bar of 0.35 and 1.42 for predicting no change", "least_change_taken_as_resolved": "0.95 eV"}}}, "warnings": ["Nothing tests how far the two crystals would react in time, or whether this interface could be grown. Other faces, endings or oxygen contents can give very different values."], "caution": "Some of these results are doubtful; see the notes after them.", "substrate": {"formula": "GeO2", "space_group": "P4_2/mnm", "lattice_lengths_A": [4.4, 4.4, 2.875], "face": "(100)", "cells_in_the_ending": 1, "outer_planes_before_relaxing": "O, Ge at 0.9 Å, O at 1.7 Å, O at 2.2 Å", "on_the_relaxed_bare_face": "each element's outermost atom lies at a depth of 0.0 Å for O and 1.0 Å for Ge", "hse06_gap_eV": 3.75, "r2scan_rvv10_gap_without_spin_orbit_coupling_eV": 2.51, "spin_orbit_coupling_included": true, "bare_ionisation_energy_eV": 9.57, "bare_electron_affinity_eV": 5.82}, "film": {"formula": "SrMg2N2", "space_group": "P-3m1", "lattice_lengths_A": [3.603, 3.603, 6.334], "face": "(10-11)", "cells_in_the_ending": 1, "outer_planes_before_relaxing": "Mg, SrN₂ at 0.8 Å, Mg at 1.7 Å, Mg at 2.8 Å", "on_the_relaxed_bare_face": "each element's outermost atom lies at a depth of 0.0 Å for Mg, 0.4 Å for Sr and 0.5 Å for N", "note": "The lattice lengths are the unstrained crystal's, and the bare levels the strained film's.", "hse06_gap_eV": 2.95, "r2scan_rvv10_gap_without_spin_orbit_coupling_eV": 2.42, "spin_orbit_coupling_included": true, "bare_ionisation_energy_eV": 3.57, "bare_electron_affinity_eV": 0.62}, "fit": "2 cells of SrMg₂N₂(10-11) on 4 of GeO₂(100), with [2-1-1-3] along [01-2], in 50.6 Å² and 166 atoms; the film is strained by +0.7% and −1.2% in the plane and +0.3% along its normal", "values": {"valence_offset_eV": 2.99, "conduction_offset_eV": 2.19, "work_of_separation_J_per_m2": 0.84, "shortest_distance_across_A": 2.05, "interface_dipole_eV": -3.01, "alignment": "staggered (type II), with the lower conduction edge in GeO₂ and the higher valence edge in SrMg₂N₂"}, "standard_errors": {"valence_offset_eV": 0.2, "conduction_offset_eV": 0.2, "interface_dipole_eV": 0.2}, "definitions": {"valence_offset_eV": "The film's valence edge less the substrate's.", "conduction_offset_eV": "The film's conduction edge less the substrate's.", "work_of_separation_J_per_m2": "The energy to part the interface into two relaxed slabs, with the film still strained.", "shortest_distance_across_A": "The shortest distance between an atom of the substrate and one of the film.", "interface_dipole_eV": "How far joining raises the film's levels against the substrate's, from where a common vacuum level puts them.", "standard_errors": "Rough allowances for tied endings, a field in a slab, charge in r²SCAN's bands or a semimetal's gap on the k-mesh. They aren't statistical, and leave out the method's own error."}, "search": ["the learned potential PET-MAD, with D3's dispersion, relaxed 32 placings, and has a work of separation of 1.14 J/m² for this one", "GeO₂ ends, before relaxing and in one cell of its face, in O, Ge at 0.9 Å, O at 1.7 Å, O at 2.2 Å", "SrMg₂N₂ ends, before relaxing and in one cell of its face, in Mg, SrN₂ at 0.8 Å, Mg at 1.7 Å, Mg at 2.8 Å"], "other_endings": [], "bonding": "shortest distance across 2.05 Å (Mg–O, the film's atom first); contacts within 1.17 times their covalent radii and 0.7 Å of both atoms' shortest: Mg–O 4.0 per nm² at 2.05–2.09 Å, Sr–O 5.9 per nm² at 2.60–2.90 Å, Sr–Ge 2.0 per nm² at 3.47 Å", "structure": {"cell_A": [[5.751, 4.4, 0.0], [-5.751, 4.4, 0.0], [0.0, 0.0, 51.2]], "symbols": "O Ge O O Ge O O Ge O O Ge O O Ge O O Ge O O Ge O O Ge O O Ge O O Ge O O Ge O O Ge O O Ge O O Ge O O Ge O O Ge O O Ge O O Ge O O Ge O O Ge O O Ge O O Ge O O Ge O O Ge O O Ge O O Ge O O Ge O O Ge O O Ge O O Ge O O Ge O O Ge O Mg N Sr N Mg Mg N Sr N Mg Mg N Sr N Mg Mg N Sr N Mg Mg N Sr N Mg Mg N Sr N Mg Mg N Sr N Mg Mg N Sr N Mg Mg N Sr N Mg Mg N Sr N Mg Mg N Sr N Mg Mg N Sr N Mg Mg N Sr N Mg Mg N Sr N Mg", "substrate_atoms": 96, "positions_from_the_learned_potential_A": [[-2.88, 6.0, 6.8], [-1.44, 6.52, 7.77], [2.88, 3.2, 8.54], [-1.44, 5.32, 9.15], [-2.88, 4.4, 9.97], [4.31, 3.54, 10.81], [-2.88, 5.74, 11.32], [-1.44, 6.6, 12.17], [2.88, 3.06, 13.02], [-1.44, 5.26, 13.51], [-2.88, 4.4, 14.37], [4.31, 3.54, 15.22], [-2.88, 5.74, 15.71], [-1.44, 6.6, 16.57], [2.88, 3.06, 17.42], [-1.44, 5.26, 17.91], [-2.88, 4.4, 18.77], [4.31, 3.57, 19.67], [-2.88, 5.75, 20.16], [-1.44, 6.62, 20.94], [2.86, 3.11, 21.85], [-1.44, 5.43, 22.4], [-2.88, 4.4, 23.13], [4.34, 3.66, 24.15], [-0.0, 1.6, 6.8], [1.44, 2.12, 7.77], [0.0, 3.2, 8.54], [-4.31, 5.32, 9.15], [0.0, 0.0, 9.97], [1.44, 3.54, 10.81], [-0.0, 1.34, 11.32], [1.44, 2.2, 12.17], [0.0, 3.06, 13.02], [-4.31, 5.26, 13.51], [0.0, 0.0, 14.37], [1.44, 3.54, 15.22], [-0.0, 1.34, 15.71], [1.44, 2.2, 16.57], [0.0, 3.06, 17.42], [-4.31, 5.26, 17.91], [0.0, 0.0, 18.77], [1.43, 3.57, 19.67], [-0.01, 1.34, 20.19], [1.43, 2.22, 20.95], [-0.0, 3.11, 21.88], [-4.31, 5.4, 22.4], [0.02, 8.71, 23.15], [1.42, 3.95, 24.27], [-0.0, 6.0, 6.8], [1.44, 6.52, 7.77], [0.0, 7.6, 8.54], [1.44, 5.32, 9.15], [0.0, 4.4, 9.97], [-4.31, 3.54, 10.81], [-0.0, 5.74, 11.32], [1.44, 6.6, 12.17], [0.0, 7.46, 13.02], [1.44, 5.26, 13.51], [0.0, 4.4, 14.37], [-4.31, 3.54, 15.22], [-0.0, 5.74, 15.71], [1.44, 6.6, 16.57], [0.0, 7.46, 17.42], [1.44, 5.26, 17.91], [0.0, 4.4, 18.77], [-4.31, 3.56, 19.67], [0.0, 5.74, 20.15], [1.44, 6.6, 20.95], [0.02, 7.5, 21.82], [1.43, 5.4, 22.41], [-0.01, 4.39, 23.16], [-4.29, 3.94, 24.23], [2.87, 6.0, 6.8], [-1.44, 2.12, 7.77], [-2.88, 3.2, 8.54], [4.31, 5.32, 9.15], [2.88, 4.4, 9.97], [-1.44, 3.54, 10.81], [2.88, 5.74, 11.32], [-1.44, 2.2, 12.17], [-2.88, 3.06, 13.02], [4.31, 5.26, 13.51], [2.88, 4.4, 14.37], [-1.44, 3.54, 15.22], [2.88, 5.74, 15.71], [-1.44, 2.2, 16.57], [-2.88, 3.06, 17.42], [4.31, 5.26, 17.91], [2.88, 4.4, 18.77], [-1.44, 3.56, 19.68], [2.89, 5.73, 20.19], [-1.44, 2.22, 20.98], [-2.88, 3.1, 21.87], [4.32, 5.4, 22.5], [2.88, 4.33, 23.18], [-1.46, 3.9, 24.19], [-1.33, 7.36, 44.4], [2.41, 3.32, 43.9], [-3.25, 4.92, 43.95], [5.61, 4.5, 43.49], [3.61, 4.87, 42.82], [2.09, 2.93, 41.81], [-2.8, 5.49, 41.13], [0.27, 0.62, 40.94], [3.3, 4.49, 40.76], [-1.6, 7.04, 40.12], [-3.07, 5.16, 38.98], [0.66, 1.11, 38.29], [3.71, 5.02, 38.15], [-1.86, 6.72, 38.0], [1.87, 2.67, 37.32], [0.4, 0.79, 36.17], [4.13, 5.54, 35.49], [-1.44, 7.24, 35.34], [1.61, 2.35, 35.2], [-3.29, 4.9, 34.51], [3.87, 5.22, 33.36], [-1.03, 7.77, 32.68], [2.03, 2.87, 32.53], [-3.55, 4.57, 32.39], [0.18, 0.52, 31.71], [-1.29, 7.44, 30.53], [2.44, 3.38, 29.96], [-3.16, 5.05, 29.7], [-0.08, 0.19, 29.59], [3.68, 5.02, 28.86], [2.17, 3.05, 27.88], [-2.76, 5.61, 27.18], [0.44, 0.79, 26.65], [3.31, 4.6, 26.87], [-1.55, 7.21, 26.16], [1.55, 5.16, 44.4], [-0.47, 5.52, 43.9], [-0.38, 2.72, 43.95], [2.73, 6.7, 43.49], [0.73, 7.07, 42.82], [-0.79, 5.13, 41.81], [0.07, 3.29, 41.13], [-2.6, 2.82, 40.94], [0.42, 6.69, 40.76], [1.28, 4.84, 40.12], [-0.2, 2.97, 38.98], [-2.22, 3.31, 38.29], [0.84, 7.22, 38.15], [1.01, 4.52, 38.0], [-1.01, 4.87, 37.32], [-2.48, 2.99, 36.17], [1.25, 7.74, 35.49], [1.43, 5.04, 35.34], [-1.27, 4.55, 35.2], [-0.41, 2.7, 34.51], [0.99, 7.42, 33.36], [1.85, 5.57, 32.68], [-0.85, 5.07, 32.53], [-0.67, 2.37, 32.39], [-2.69, 2.72, 31.71], [1.58, 5.25, 30.55], [-0.45, 5.58, 29.93], [-0.28, 2.88, 29.71], [-2.98, 2.4, 29.62], [0.8, 7.15, 28.83], [-0.76, 5.25, 27.82], [0.13, 3.37, 27.26], [-2.48, 3.01, 26.5], [0.42, 6.72, 26.79], [1.31, 4.85, 26.23]], "relaxed_positions_A": [[-2.88, 6.0, 6.8], [-1.44, 6.52, 7.77], [2.88, 3.2, 8.54], [-1.44, 5.32, 9.15], [-2.88, 4.4, 9.97], [4.31, 3.54, 10.81], [-2.88, 5.74, 11.32], [-1.44, 6.6, 12.17], [2.88, 3.06, 13.02], [-1.44, 5.26, 13.51], [-2.88, 4.4, 14.37], [4.31, 3.54, 15.22], [-2.88, 5.74, 15.71], [-1.44, 6.6, 16.57], [2.88, 3.06, 17.42], [-1.44, 5.26, 17.91], [-2.88, 4.4, 18.77], [4.31, 3.55, 19.61], [-2.88, 5.77, 20.11], [-1.47, 6.65, 20.97], [2.88, 3.15, 21.87], [-1.46, 5.39, 22.36], [-2.87, 4.36, 23.06], [4.54, 3.56, 24.12], [-0.0, 1.6, 6.8], [1.44, 2.12, 7.77], [0.0, 3.2, 8.54], [-4.31, 5.32, 9.15], [0.0, 0.0, 9.97], [1.44, 3.54, 10.81], [-0.0, 1.34, 11.32], [1.44, 2.2, 12.17], [0.0, 3.06, 13.02], [-4.31, 5.26, 13.51], [0.0, 0.0, 14.37], [1.44, 3.54, 15.22], [0.0, 1.34, 15.71], [1.44, 2.2, 16.57], [0.0, 3.06, 17.42], [-4.31, 5.26, 17.91], [0.0, 0.0, 18.77], [1.44, 3.56, 19.62], [0.02, 1.35, 20.11], [1.47, 2.26, 20.97], [-0.0, 3.12, 21.76], [-4.29, 5.37, 22.33], [0.04, 8.69, 23.06], [1.2, 3.74, 24.24], [-0.0, 6.0, 6.8], [1.44, 6.52, 7.77], [0.0, 7.6, 8.54], [1.44, 5.32, 9.15], [0.0, 4.4, 9.97], [-4.31, 3.54, 10.81], [-0.0, 5.74, 11.32], [1.44, 6.6, 12.17], [0.0, 7.46, 13.02], [1.44, 5.26, 13.51], [0.0, 4.4, 14.37], [-4.31, 3.54, 15.22], [0.0, 5.74, 15.71], [1.44, 6.6, 16.57], [0.0, 7.46, 17.42], [1.44, 5.26, 17.91], [0.0, 4.4, 18.77], [-4.3, 3.53, 19.61], [-0.03, 5.74, 20.11], [1.43, 6.54, 20.95], [0.02, 7.51, 21.72], [1.33, 5.4, 22.41], [-0.04, 4.34, 23.09], [-4.27, 3.91, 24.16], [2.87, 6.0, 6.8], [-1.44, 2.12, 7.77], [-2.88, 3.2, 8.54], [4.31, 5.32, 9.15], [2.88, 4.4, 9.97], [-1.44, 3.54, 10.81], [2.88, 5.74, 11.32], [-1.44, 2.2, 12.17], [-2.88, 3.06, 13.02], [4.31, 5.26, 13.51], [2.88, 4.4, 14.37], [-1.44, 3.54, 15.22], [2.88, 5.74, 15.71], [-1.44, 2.2, 16.57], [-2.88, 3.06, 17.42], [4.31, 5.26, 17.91], [2.88, 4.4, 18.77], [-1.44, 3.53, 19.62], [2.89, 5.7, 20.15], [-1.42, 2.16, 20.97], [-2.88, 3.05, 21.8], [4.44, 5.39, 22.45], [2.91, 4.45, 23.47], [-1.5, 3.77, 24.08], [-1.4, 7.24, 44.21], [2.34, 3.19, 43.71], [-3.32, 4.79, 43.75], [5.54, 4.37, 43.3], [3.54, 4.74, 42.62], [2.02, 2.81, 41.62], [-2.87, 5.37, 40.93], [0.2, 0.5, 40.74], [3.23, 4.37, 40.57], [-1.67, 6.92, 39.93], [-3.14, 5.04, 38.78], [0.59, 0.99, 38.1], [3.64, 4.89, 37.95], [-1.93, 6.6, 37.81], [1.8, 2.55, 37.13], [0.33, 0.67, 35.98], [4.06, 5.42, 35.29], [-1.51, 7.12, 35.15], [1.54, 2.22, 35.0], [-3.36, 4.77, 34.32], [3.8, 5.09, 33.17], [-1.1, 7.64, 32.49], [1.96, 2.75, 32.34], [-3.61, 4.45, 32.2], [0.11, 0.4, 31.51], [-1.35, 7.32, 30.34], [2.38, 3.29, 29.72], [-3.24, 4.91, 29.52], [-0.14, 0.07, 29.37], [3.6, 4.9, 28.66], [2.1, 2.88, 27.66], [-2.81, 5.48, 27.0], [0.36, 0.64, 26.43], [3.24, 4.44, 26.63], [-1.56, 7.02, 25.95], [1.48, 5.04, 44.21], [-0.53, 5.39, 43.71], [-0.45, 2.59, 43.75], [2.66, 6.57, 43.3], [0.66, 6.94, 42.62], [-0.86, 5.01, 41.62], [0.0, 3.17, 40.93], [-2.67, 2.7, 40.74], [0.35, 6.57, 40.57], [1.21, 4.72, 39.93], [-0.26, 2.84, 38.78], [-2.29, 3.19, 38.1], [0.77, 7.09, 37.95], [0.95, 4.4, 37.81], [-1.08, 4.75, 37.13], [-2.54, 2.87, 35.98], [1.18, 7.62, 35.29], [1.36, 4.92, 35.15], [-1.33, 4.42, 35.0], [-0.48, 2.57, 34.32], [0.93, 7.29, 33.17], [1.78, 5.44, 32.49], [-0.92, 4.95, 32.34], [-0.74, 2.25, 32.2], [-2.76, 2.6, 31.51], [1.51, 5.12, 30.36], [-0.51, 5.45, 29.74], [-0.36, 2.74, 29.54], [-3.03, 2.28, 29.42], [0.73, 7.02, 28.65], [-0.84, 5.11, 27.67], [0.05, 3.22, 27.12], [-2.58, 2.89, 26.28], [0.37, 6.55, 26.65], [1.21, 4.72, 26.04]], "largest_force_eV_per_A": 0.208}, "notes_on_the_results": {"warnings": ["In r²SCAN's narrower gaps the two crystals' bands overlap, so charge that passes between them may make the offsets too small."]}, "run_times": ["structure search with the learned potential PET-MAD and D3 (166 atoms): 416 s on 16 vCPUs (AMD EPYC).", "r²SCAN+rVV10 potentials and edges of a bulk crystal in our DFT code, 2 runs (5 to 6 atoms): 4 to 6 s each on 16 vCPUs (AMD EPYC).", "HSE06 band edges of a bulk crystal in our DFT code, 2 runs (5 to 6 atoms): 5 to 9 s each on 16 vCPUs (AMD EPYC, Intel Xeon).", "r²SCAN+rVV10 relaxation of a slab in our DFT code, 3 runs (70 to 166 atoms): 50 to 958 s each on 16 vCPUs (Intel Xeon).", "r²SCAN+rVV10 single point of a slab in our DFT code, 3 runs (70 to 166 atoms): 64 to 283 s each on 16 vCPUs (Intel Xeon)."]}